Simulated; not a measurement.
{"formula": "Ti2PdP2", "space_group": "P6_3/mmc", "property": "plasma frequency and Fermi velocity", "method": {"name": "r²SCAN", "program": "The DFT code and BoltzTraP2 26.3.1", "known_error": "In our tests on 28 metals, its plasma frequencies missed the measured ones by 13% in the median and were mostly too high, most of all in the magnets Fe and FeSn, at 1.7 and 2.6 times the measured."}, "notes": ["BoltzTraP2 interpolated the bands from 1664 irreducible k-points. The sums over the Fermi surface are at 300 K, without spin–orbit coupling. The plasma frequency is Drude's, unscreened. All electrons are taken to have one mean free path λ, which isn't calculated. Correlations that make electrons heavier are left out."], "structure": {"cell": {"a": 3.844, "c": 12.057}, "sites": [["Ti", "4f", "1/3", "2/3", 0.6001], ["Pd", "2b", 0, 0, 0.25], ["P", "2a", 0, 0, 0], ["P", "2c", "1/3", "2/3", 0.25]], "relaxed_in": "r²SCAN", "starting_structure": "a guess, made by putting other elements into a known structure and scaling its cell"}, "values": {"plasma_frequency_eV": 2.35, "rms_fermi_velocity_1e5_m_per_s": 3.26, "resistivity_times_mean_free_path_1e-16_ohm_m2": 31.7, "lowest_plasma_frequency_eV": 2.34, "highest_plasma_frequency_eV": 2.35, "resistivity_times_mean_free_path_along_best_axis_1e-16_ohm_m2": 30.5, "resistivity_times_mean_free_path_along_worst_axis_1e-16_ohm_m2": 34.3}, "ground_state": {"method": "r²SCAN", "program": "dft", "energy_above_hull_meV_per_atom": 172, "magnetic_order": "none"}, "notes_on_the_results": {"notes": ["The plasma frequency is 2.34 eV in the ab plane and 2.35 along c, with a root mean square of 2.35. On their own k-mesh, these sums have 0.31 states per eV and atom at the Fermi level.", "The resistivity times λ is 30.5 × 10⁻¹⁶ Ω m² in the ab plane and 34.3 along c, with a harmonic mean of 31.7."]}, "run_times": {"this_property": ["r²SCAN single point with band energies (10 atoms, 400 k-points, bands at 57 k-points): 12 s on 4 vCPUs (AMD EPYC).", "r²SCAN single point with band energies, 9 runs (10 atoms, 400 k-points): from 8 s (bands at 132 k-points) to 19 s (bands at 320 k-points) on 16 vCPUs (AMD EPYC), summing to 1.8 min.", "BoltzTraP2, band interpolation and Boltzmann transport, 5 runs (10 atoms, 9 bands): from 3 s (57 irreducible k-points) to 28 s (1,664 irreducible k-points) on 4 vCPUs (AMD EPYC), summing to 44 s.", "Together these used 32 vCPU-minutes."]}}